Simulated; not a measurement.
{"formula": "YSiF7", "space_group": "P2_1", "property": "phonon spectrum", "method": {"name": "harmonic phonons by finite displacements in r²SCAN", "program": "The DFT code for the forces and phonopy 4.13 for the interpolation, with our own scripts for the force constants and sums", "known_error": "In our tests of r²SCAN on insulators without moments, the highest optical frequency at Γ, without any longitudinal shift, was typically 1.3% from the measured one (91 crystals) and the entropy at 298 K 1.2% (62), with nine in ten within about 6 and 4%, but one soft polar mode was 30% too low."}, "notes": ["The force constants are from frozen waves at 10 distinct wavevectors, on a superlattice that is at least 11 Å across.", "The LO–TO splitting is from Born charges and ε∞ found by perturbation theory with r²SCAN.", "The optical frequencies at Γ are without the shift of the longitudinal modes.", "The sums over the modes are given whether or not the crystal survives to each temperature, and leave out anharmonicity and thermal expansion.", "An instability between the calculated wavevectors could be missed, as could a weak one to a uniform strain.", "The Debye temperature is that of a Debye spectrum with the same mean frequency, and can lie far from the usual one, which rests on the sound waves.", "The dispersion's lines are in the reciprocal axes of the conventional cell, and run from Γ up to the wave that doubles the primitive cell. A point with * is interpolated, which is least sure for the lowest branches, and can make a real mode imaginary. At ζ = 0 the longitudinal modes have their shift for that direction.", "Wavevectors q are in the reciprocal axes of the conventional cell.", "The remaining notes are on the crystal's structure and ground state.", "The gap of a halide in r²SCAN is typically 25 to 35% too narrow, by our tests."], "structure": {"cell": {"a": 5.729, "b": 5.166, "c": 7.67, "beta": 101.69}, "sites": [["Y", "2a", 0.1661, 0, 0.1877], ["Si", "2a", 0.3053, 0.0175, 0.7191], ["F", "2a", 0.0842, 0.7999, 0.7123], ["F", "2a", 0.105, 0.263, 0.7017], ["F", "2a", 0.0969, 0.6333, 0.0365], ["F", "2a", 0.2646, 0.0054, 0.4958], ["F", "2a", 0.3514, 0.0349, 0.9439], ["F", "2a", 0.485, 0.281, 0.2628], ["F", "2a", 0.48, 0.7413, 0.2801]], "relaxed_in": "r²SCAN", "starting_structure": "a guess, made by putting other elements into another crystal's structure, and relaxing or resizing it with learned potentials"}, "values": {"has_imaginary_modes": false, "highest_frequency_cm-1": 849, "optical_frequencies_at_gamma_cm-1": [47, 52, 95, 109, 110, 120, 148, 159, 180, 180, 186, 188, 194, 205, 214, 220, 247, 250, 259, 262, 278, 281, 284, 300, 306, 373, 379, 384, 395, 405, 406, 421, 435, 470, 481, 484, 488, 489, 493, 502, 503, 510, 591, 683, 684, 701, 713, 718, 725, 731, 744], "highest_longitudinal_frequency_at_gamma_cm-1": 849, "frequencies_at_zone_boundary_cm-1": {"q = (0, 0, 1/2)": [46, 47, 58, 70, 87, 92, 113, 126, 126, 133, 148, 159, 178, 187, 197, 200, 212, 222, 225, 250, 258, 259, 277, 278, 282, 289, 303, 306, 374, 384, 386, 390, 400, 415, 417, 451, 479, 484, 485, 488, 497, 498, 503, 504, 527, 533, 685, 686, 704, 713, 723, 731, 782, 823], "q = (1/2, 0, 0)": [55, 57, 90, 108, 118, 121, 121, 128, 139, 143, 145, 154, 155, 176, 187, 193, 210, 226, 230, 252, 253, 269, 271, 281, 285, 295, 295, 307, 382, 383, 390, 396, 406, 409, 412, 446, 474, 477, 486, 489, 490, 496, 506, 506, 510, 517, 686, 689, 707, 710, 719, 736, 794, 828], "q = (1/2, 0, 1/2)": [59, 63, 105, 107, 110, 117, 123, 129, 137, 139, 146, 150, 166, 178, 203, 211, 217, 217, 225, 248, 262, 266, 272, 282, 286, 289, 294, 313, 379, 384, 389, 398, 406, 412, 416, 453, 472, 477, 483, 485, 486, 488, 496, 503, 506, 516, 680, 685, 695, 704, 713, 729, 821, 849], "q = (1/2, 1/2, 0)": [66, 66, 91, 91, 113, 113, 127, 127, 140, 140, 167, 167, 175, 175, 190, 190, 202, 202, 240, 240, 262, 262, 272, 272, 291, 291, 300, 300, 369, 369, 390, 390, 410, 410, 424, 424, 475, 475, 487, 487, 498, 498, 515, 515, 589, 589, 694, 694, 701, 701, 728, 728, 740, 740], "q = (1/2, 1/2, 1/2)": [91, 91, 107, 107, 116, 116, 125, 125, 147, 147, 151, 151, 169, 169, 193, 193, 204, 204, 246, 246, 263, 263, 272, 272, 290, 290, 302, 302, 369, 369, 391, 391, 408, 408, 423, 423, 480, 480, 489, 489, 502, 502, 510, 510, 553, 553, 697, 697, 703, 703, 731, 731, 757, 757], "q = (0, 1/2, 0)": [97, 97, 109, 109, 120, 120, 134, 134, 150, 150, 158, 158, 163, 163, 196, 196, 204, 204, 242, 242, 262, 262, 272, 272, 299, 299, 311, 311, 373, 373, 389, 389, 406, 406, 431, 431, 477, 477, 492, 492, 497, 497, 501, 501, 518, 518, 695, 695, 701, 701, 725, 725, 799, 799], "q = (0, 1/2, 1/2)": [99, 99, 115, 115, 121, 121, 128, 128, 148, 148, 161, 161, 176, 176, 192, 192, 205, 205, 247, 247, 266, 266, 274, 274, 292, 292, 314, 314, 372, 372, 392, 392, 407, 407, 437, 437, 475, 475, 482, 482, 492, 492, 502, 502, 516, 516, 684, 684, 699, 699, 715, 715, 825, 825]}, "dispersion_cm-1": {"(ζ, 0, 0)": {"ζ = 0": [0, 0, 0, 47, 52, 95, 109, 111, 120, 148, 159, 180, 181, 187, 188, 198, 205, 220, 235, 250, 256, 262, 263, 281, 284, 300, 301, 317, 373, 379, 386, 395, 406, 407, 421, 453, 470, 481, 484, 488, 489, 494, 503, 504, 510, 591, 683, 690, 707, 713, 719, 731, 744, 842], "ζ = 1/4*": [40, 56, 63, 69, 87, 104, 117, 122, 131, 145, 150, 161, 175, 178, 187, 200, 208, 220, 236, 252, 256, 265, 268, 281, 285, 292, 301, 313, 377, 382, 388, 395, 405, 408, 417, 449, 476, 478, 482, 486, 492, 495, 498, 506, 511, 556, 686, 688, 705, 714, 718, 740, 762, 838], "ζ = 1/2": [55, 57, 90, 108, 118, 121, 121, 128, 139, 143, 145, 154, 155, 176, 187, 193, 210, 226, 230, 252, 253, 269, 271, 281, 285, 295, 295, 307, 382, 383, 390, 396, 406, 409, 412, 446, 474, 477, 486, 489, 490, 496, 506, 506, 510, 517, 686, 689, 707, 710, 719, 736, 794, 828]}, "(0, ζ, 0)": {"ζ = 0": [0, 0, 0, 47, 52, 95, 109, 110, 120, 150, 159, 180, 186, 186, 194, 202, 214, 218, 231, 247, 251, 259, 278, 281, 283, 292, 303, 306, 377, 382, 384, 395, 405, 411, 431, 435, 471, 481, 485, 488, 491, 493, 502, 504, 510, 591, 684, 701, 712, 718, 721, 725, 744, 823], "ζ = 1/4*": [55, 74, 75, 84, 86, 107, 122, 130, 130, 146, 164, 172, 178, 179, 194, 199, 208, 212, 232, 247, 256, 261, 275, 277, 289, 298, 308, 308, 376, 379, 383, 393, 405, 408, 431, 434, 475, 479, 485, 491, 493, 495, 503, 504, 511, 552, 694, 700, 705, 713, 719, 737, 756, 819], "ζ = 1/2": [97, 97, 109, 109, 120, 120, 134, 134, 150, 150, 158, 158, 163, 163, 196, 196, 204, 204, 242, 242, 262, 262, 272, 272, 299, 299, 311, 311, 373, 373, 389, 389, 406, 406, 431, 431, 477, 477, 492, 492, 497, 497, 501, 501, 518, 518, 695, 695, 701, 701, 725, 725, 799, 799]}, "(0, 0, ζ)": {"ζ = 0": [0, 0, 0, 47, 52, 95, 109, 110, 120, 148, 159, 180, 180, 186, 188, 205, 206, 220, 242, 250, 258, 262, 265, 280, 284, 284, 300, 307, 373, 379, 386, 396, 406, 406, 421, 462, 470, 483, 484, 488, 489, 495, 502, 503, 510, 594, 683, 687, 701, 713, 725, 731, 744, 839], "ζ = 1/4*": [34, 35, 50, 53, 73, 99, 103, 107, 125, 146, 155, 169, 183, 183, 190, 203, 213, 220, 233, 250, 258, 259, 273, 278, 282, 288, 302, 307, 374, 381, 386, 395, 402, 411, 419, 455, 478, 482, 485, 488, 493, 496, 502, 504, 510, 570, 684, 686, 702, 714, 724, 731, 762, 833], "ζ = 1/2": [46, 47, 58, 70, 87, 92, 113, 126, 126, 133, 148, 159, 178, 187, 197, 200, 212, 222, 225, 250, 258, 259, 277, 278, 282, 289, 303, 306, 374, 384, 386, 390, 400, 415, 417, 451, 479, 484, 485, 488, 497, 498, 503, 504, 527, 533, 685, 686, 704, 713, 723, 731, 782, 823]}}, "density_of_states": {"bin_width_cm-1": 50, "percent_of_modes": [0, 6, 13, 10, 7, 13, 3, 7, 7, 11, 7, 1, 0, 4, 7, 2, 2]}, "mean_frequency_cm-1": 358, "mean_frequency_by_element_cm-1": {"Y": 199, "Si": 570, "F": 350}, "debye_temperature_of_the_mean_frequency_K": 687, "widest_gap_cm-1": 86, "branch_groups": [{"branches": 28, "range_cm-1": [0, 328], "kinetic_energy_percent": {"F": 76, "Y": 20}}, {"branches": 18, "range_cm-1": [369, 594], "kinetic_energy_percent": {"F": 90}}, {"branches": 8, "range_cm-1": [680, 849], "kinetic_energy_percent": {"F": 57, "Si": 43}}], "zero_point_energy_meV_per_atom": 66.6, "vibrational_free_energy_meV_per_atom": {"50 K": 66, "100 K": 65, "200 K": 56, "298 K": 39, "600 K": -48, "1000 K": -218}, "vibrational_entropy_J_per_K_mol_atoms": {"50 K": 1.3, "100 K": 4.9, "200 K": 12.8, "298 K": 19.7, "600 K": 34.6, "1000 K": 46.7}, "isochoric_heat_capacity_J_per_K_mol_atoms": {"50 K": 2.9, "100 K": 7.9, "200 K": 15.2, "298 K": 19.0, "600 K": 23.1, "1000 K": 24.2}, "isochoric_specific_heat_at_298_K_J_per_g_K": 0.686, "mean_on_site_force_constant_N_per_m": {"Y": 259, "Si": 621, "F": 178}, "rms_displacement_along_one_axis_at_298_K_Å": {"Y": 0.069, "Si": 0.069, "F": 0.109}, "rms_displacement_along_one_axis_at_0_K_Å": {"Y": 0.035, "Si": 0.04, "F": 0.062}, "rms_displacement_by_axis_at_298_K_Å": {"Y": {"a": 0.068, "b": 0.074, "c": 0.066}, "Si": {"a": 0.069, "b": 0.072, "c": 0.065}, "F": {"a": 0.112, "b": 0.116, "c": 0.097}}}, "ground_state": {"method": "r²SCAN", "program": "dft", "energy_above_hull_meV_per_atom": 10, "magnetic_order": "none"}, "notes_on_the_results": {"notes": ["The zone's boundary is listed only where a wave doubles the cell. The softest mode there has 96% of its kinetic energy on F. F moves furthest.", "The remaining notes are on the crystal's structure and ground state.", "The crystal lies 10 meV per atom above another structure of this formula, one built by analogy with a form of YPtF₇, in space group P2_1/c."]}, "run_times": {"this_property": ["r²SCAN single point, 55 runs (18 atoms, 64 k-points): 22 to 33 s each on 4 vCPUs (Intel Xeon), summing to 26 min.", "r²SCAN single point, 297 runs: from 7 s (36 atoms, 32 k-points) to 74 s (72 atoms, 16 k-points) on 16 vCPUs, summing to 2.3 h.", "r²SCAN DFPT permittivity and Born charges with their ground state (18 atoms, 48 k-points, further k-points of its own for the field's response): 13 s on 16 vCPUs (Intel Xeon).", "phonopy, phonon spectrum and thermal properties from given force constants (18 atoms): 5 s on 4 vCPUs (AMD EPYC).", "phonopy, phonon density of states from given force constants (18 atoms): 3 s on 4 vCPUs (AMD EPYC).", "phonopy, phonon dispersion from given force constants (18 atoms): 2 s on 4 vCPUs (AMD EPYC).", "Together these used 38 vCPU-hours."]}}